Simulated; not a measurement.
{"series": "Adsorption of the hydrogen halides on bare tetragonal SrTiO₃(001), SrO-ended", "what_changes": "the halogen", "about": "These values are gathered from the members' own records, and the series may have further members that aren't given here. A pair of members is compared in the methods that have both. The methods disagree on it if two put it in opposite orders, each by more than any stated margin, and it's otherwise too close to tell if one is within that margin. Signs are counted likewise. A percentage is null where the mean size is within the margin. Agreement between methods doesn't show that they're right.", "quantities": [{"quantity": "adsorption energy, in eV", "methods_and_checks": ["Plane-wave PAW DFT, with one adsorbate in a periodic slab's cell. A learned potential proposed the poses, r²SCAN+rVV10 relaxed the best, and the other functionals took its lowest structure, which they relaxed again on metals and left as it was elsewhere, so another form may be lower in them. Each value is for the lowest structure found in which the adsorbate stays whole, counted from the clean slab and the free adsorbate, and is negative for binding. A member that reacted in every start, or in effect in its lowest structure, is missing. Reactions weren't searched for and no barrier was calculated, so a member with no remark on a lower product may be only metastable too. Members can also differ in their cell, as each one's coverage shows, and unlike surfaces in their slab's thickness and in how fully they're ended."], "members": [{"member": "HCl", "note": "0.8 per nm²; Cl partly bonded to the surface's Sr at 3.37 Å; the search also met a lower product of a reaction, at -2.70 eV in r²SCAN+rVV10; its class is unchecked against measurements", "r²SCAN+rVV10": -0.31, "rev-vdW-DF2": -0.26, "RPBE-D3": -0.22, "HSE06-D3": -0.34, "ωB97M-V": -0.28}, {"member": "HBr", "note": "0.8 per nm²; Br bonded to the surface's Sr at 3.50 Å; the search also met a lower product of a reaction, at -2.87 eV in r²SCAN+rVV10; its class is unchecked against measurements", "r²SCAN+rVV10": -0.43, "rev-vdW-DF2": -0.4, "RPBE-D3": -0.38, "HSE06-D3": -0.5, "ωB97M-V": -0.37}], "agreement": {"margin": 0.05, "all methods": {"on_each_member's_sign": {"agree": 2, "disagree": 0}, "on_each_pair's_order": {"agree": 1, "disagree": 0}}, "rev-vdW-DF2 against r²SCAN+rVV10": {"on_each_member's_sign": {"agree": 2, "disagree": 0}, "on_each_pair's_order": {"agree": 1, "disagree": 0}, "mean_difference": 0.04, "mean_absolute_difference_as_percent_of_the_mean_size": 10.8, "mean_absolute_difference_in_changes_between_members_as_percent_of_their_mean_size": 16.7}, "RPBE-D3 against r²SCAN+rVV10": {"on_each_member's_sign": {"agree": 2, "disagree": 0}, "on_each_pair's_order": {"agree": 1, "disagree": 0}, "mean_difference": 0.07, "mean_absolute_difference_as_percent_of_the_mean_size": 18.9, "mean_absolute_difference_in_changes_between_members_as_percent_of_their_mean_size": 33.3}, "HSE06-D3 against r²SCAN+rVV10": {"on_each_member's_sign": {"agree": 2, "disagree": 0}, "on_each_pair's_order": {"agree": 1, "disagree": 0}, "mean_difference": -0.05, "mean_absolute_difference_as_percent_of_the_mean_size": 13.5, "mean_absolute_difference_in_changes_between_members_as_percent_of_their_mean_size": 33.3}, "ωB97M-V against r²SCAN+rVV10": {"on_each_member's_sign": {"agree": 2, "disagree": 0}, "on_each_pair's_order": {"agree": 1, "disagree": 0}, "mean_difference": 0.045, "mean_absolute_difference_as_percent_of_the_mean_size": 12.2, "mean_absolute_difference_in_changes_between_members_as_percent_of_their_mean_size": 25.0}}}]}